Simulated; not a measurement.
{"property": "cleavage with guests", "host": "Al", "host_structure": "fcc", "plane": "(1 1 1)", "guest": "Bi on Al sites", "coverage": "3.63 per nm², which is 1 in 4 of the plane's own cells", "series": ["The cleavage of fcc Al on (1 1 1), with guests on Al sites, 1 in 4 cells", "The cleavage of fcc Al on (1 1 1), with Bi on Al sites"], "definition": "The guests lie in an ordered sheet at the cut. The work of separation is the energy to part the crystal at a cut, per unit area, and so is the sum of the two new faces' energies. The rigid one moves the two sides apart with no atom relaxed, and the traction is its slope with the opening. The relaxed work's change for each guest is the guest's energy on the new face less that in the crystal, which is the segregation energy in Rice and Wang's theory of embrittlement. A negative one weakens the crystal. The number of guests is fixed, as in a fast fracture, and every cell is neutral. The relaxed work takes them from their lowest form in the crystal to their lowest on a face, and the rigid one parts the crystal as it has relaxed around them. The rigid values are those of one cut. The cut one layer further along, or one that leaves the guests on the other half, can be weaker. Other defects of the same atoms in the crystal, such as an interstitial guest beside a vacancy, weren't searched, and may be lower. The z axis is the plane's normal, so a slab's upper face is (1 1 1).", "method": "r²SCAN in VASP 6.6.1 (a patched build), on 28 sites that are 16.1 Å thick, in a cell of 5.64 × 5.64 Å at 60°, with about 12.5 Å of vacuum once they're apart. The learned potential PET-MAD ranked the plane's cuts, of which r²SCAN's lowest was taken, and searched the clean faces for a reconstruction in this cell. It then relaxed the guest from the faces' outermost Al sites, and from each sort of Al site in the crystal, in 22 relaxations. r²SCAN relaxed the lowest forms, and every value and structure here is DFT's. In the crystal the plane's lattice and the cell's lean were held, and its height relaxed on the coarser mesh, so the traction at no opening isn't quite zero. The guest was given no moment of its own in its relaxations. Proposed forms in which a layer peels off, or a whole dense plane of a clean face slides onto other sites, were left out, since in a metastable crystal they begin another phase. The slab's middle, with 4 of its atoms, was held as in the crystal. The rest was relaxed on 48 k-points, and the energy is on 121 k-points, with Methfessel–Paxton smearing of 0.4 eV and, where its faces differ, a dipole correction. A relaxation had that only if the slab has a gap and its two vacuum levels differ by over 1 eV. The closed cell has the same points in the plane, and its cut was opened by lengthening its third vector, with fewer points along that as it opens, which can move the curve's tail by up to 3% of the work. All values are from plane waves to 600 eV and the PAW datasets Al and Bi_d_GW. Stresses were corrected for the basis's Pulay stress. The clean cells were run without spin. PBEsol, RPBE and r²SCAN+rVV10 repeated the key energies, and the traction at r²SCAN's peak, as single points on its structures, strained to their own lattices, but for r²SCAN+rVV10, which is on r²SCAN's. The other functionals had the starting moments of r²SCAN's magnetic states, and tried no others. Bader's charges are from critic2. Neighbours are listed out to 3.44 Å, or to 1.22 times the nearest one's distance if that is more, and gaps are those on the k-mesh. There is no spin–orbit coupling, zero-point motion or temperature.", "known_errors": "On the cases calculated so far, the main method missed its check against published measurements, most of them taken from abstracts or at second hand: against solutes' measured enthalpies of segregation to elements' surfaces, the sign was right in 63 of 69. The size was off by 85% (0.33 eV) at the median of 30, and typically 1.7 times the measured one, and the order was right in 87% of the pairs whose measurements differ by over 30%. In a few tests, a finer k-mesh, a thicker slab or single points in a second code, our DFT code, moved a guest's change in the relaxed work by about 0.01 eV, or under 1% of its cell's work. A harder search of 9 random cases moved none by over 0.01 eV. Those forms are included, but a face, or a guest on a site, may have a lower one too. The changes in the rigid work and the traction depend far more on the guest's form, and on how it lies to the cut: with N in AlN, two equally low forms give the first as 0.0 and −1.0 eV. ", "doubts": ["Some of these results are doubtful; see the notes after them."], "change_in_the_relaxed_work_eV_per_guest": {"r2SCAN": -2.4, "PBEsol": -1.83, "RPBE": -1.99, "r2SCAN+rVV10": -2.32}, "agreement_on_that_change": "The methods agree on the sign. They span 0.57 eV, or 27% of their mean size.", "change_in_the_relaxed_work_percent": {"r2SCAN": -73.7, "PBEsol": -53.6, "RPBE": -73.8, "r2SCAN+rVV10": -61.3}, "change_in_the_rigid_work_eV_per_guest": {"r2SCAN": -1.12, "PBEsol": -0.9, "RPBE": -0.93, "r2SCAN+rVV10": -1.08}, "change_in_the_peak_traction_percent": {"r2SCAN": -41.4, "PBEsol": -30.2, "RPBE": -35.4, "r2SCAN+rVV10": -39.1}, "agreement_on_the_traction's_change": "The methods agree on the sign. They span 11.2 percentage points, or 31% of their mean size.", "relaxed_work_of_separation_J_per_m2": {"with_guests": {"r2SCAN": 0.496, "PBEsol": 0.906, "RPBE": 0.396, "r2SCAN+rVV10": 0.853}, "clean": {"r2SCAN": 1.89, "PBEsol": 1.954, "RPBE": 1.514, "r2SCAN+rVV10": 2.2}}, "peak_traction_GPa": {"with_guests": {"r2SCAN": 7.98, "PBEsol": 8.48, "RPBE": 6.98, "r2SCAN+rVV10": 8.53}, "clean": {"r2SCAN": 13.6, "PBEsol": 12.1, "RPBE": 10.8, "r2SCAN+rVV10": 14.0}}, "cut": {"bonds_broken_in_the_cell": "12 Al–Al of 2.82 Å", "outermost_atoms": "4 Al on both faces", "gap_between_its_atomic_planes_ang": 2.3}, "perfect_crystal_r2SCAN": {"space_group": "Fm-3m (225)", "conventional_cell_to_which_the_indices_refer": {"a_ang": 3.988}, "atoms": [{"element": "Al", "neighbours_ang": "12 Al at 2.820", "bader_charge_e": 0.0}]}, "guest_in_the_crystal_r2SCAN": {"distance_from_the_cut's_middle_ang": 1.26, "neighbours_ang": "6 Al at 2.820, 6 Al at 3.023", "bader_charge_e": -1.31, "expansion_along_the_normal_on_the_coarser_mesh_ang": 0.32, "starts_on_the_coarser_mesh": [{"start": "one of the search's", "ended": "as the one given"}], "structure": {"cell_ang": [[5.64, 0.0, 0.0], [2.82, 4.884, 0.0], [-2.82, -1.628, 16.435]], "atoms_ang": ["Al 1.410 0.814 1.192", "Al 2.810 1.623 3.590", "Al 4.230 2.442 5.887", "Al 5.637 3.254 8.185", "Al 7.050 4.070 10.461", "Al 8.425 4.864 12.740", "Al 2.785 3.276 1.347", "Al 4.230 4.082 3.590", "Al 5.637 4.886 5.903", "Al 7.050 5.702 8.185", "Al 8.450 6.518 10.497", "Al 9.870 7.367 12.740", "Al 11.280 8.141 15.261", "Al 4.230 0.774 1.347", "Al 5.650 1.623 3.590", "Al 7.050 2.438 5.903", "Al 8.463 3.254 8.185", "Al 9.870 4.059 10.497", "Al 11.315 4.864 12.740", "Al 12.690 5.699 15.261", "Al 5.675 3.276 1.347", "Al 7.050 4.070 3.626", "Al 8.463 4.886 5.903", "Al 9.870 5.699 8.200", "Al 11.290 6.518 10.497", "Al 12.690 7.327 12.895", "Al 14.100 8.141 15.261", "Bi 9.870 5.699 15.261"]}}, "guest_on_a_face_r2SCAN": {"face": "upper", "height_over_the_host's_outermost_atom_ang": 1.24, "neighbours_ang": "4 Al at 3.079, 2 Al at 3.091", "bader_charge_e": -0.47, "work_function_eV": {"upper_face": 4.14, "lower_face": 4.08}, "starts_on_the_coarser_mesh": [{"start": "one of the search's", "ended": "as the one given"}], "structure": {"cell_ang": [[5.64, 0.0, 0.0], [2.82, 4.884, 0.0], [0.0, 0.0, 26.3]], "atoms_ang": ["Al 1.406 0.817 6.228", "Al 2.820 1.634 8.539", "Al 4.226 2.444 10.851", "Al 5.637 3.256 13.158", "Al 7.047 4.068 15.515", "Al 8.480 4.894 17.762", "Al 2.818 3.259 6.212", "Al 4.226 4.069 8.538", "Al 5.635 4.887 10.841", "Al 7.047 5.699 13.158", "Al 8.455 6.512 15.459", "Al 9.867 7.295 17.765", "Al 11.270 8.151 20.063", "Al 4.226 0.819 6.212", "Al 5.633 1.634 8.539", "Al 7.047 2.443 10.842", "Al 8.457 3.256 13.158", "Al 9.867 4.066 15.460", "Al 11.253 4.894 17.762", "Al 12.687 5.687 20.061", "Al 5.635 3.259 6.212", "Al 7.047 4.074 8.528", "Al 8.458 4.887 10.841", "Al 9.867 5.699 13.158", "Al 11.279 6.512 15.459", "Al 12.687 7.322 17.784", "Al 14.104 8.151 20.063", "Bi 9.867 5.716 21.308"]}}, "clean_slab_r2SCAN": {"work_function_eV": 4.08, "largest_move_from_the_crystal's_sites_ang": 0.04}, "rigid_opening_with_guests_r2SCAN": {"columns": ["opening_ang", "energy_J_per_m2", "traction_GPa"], "rows": ["0 | 0.0 | -1.32", "0.25 | 0.084 | 6.47", "0.45 | 0.233 | 7.98", "0.65 | 0.388 | 7.6", "0.9 | 0.563 | 6.5", "1.4 | 0.83 | 4.25", "2.2 | 1.071 | 2.02", "apart | 1.24 | –"]}, "rigid_opening_clean_r2SCAN": {"columns": ["opening_ang", "energy_J_per_m2", "traction_GPa"], "rows": ["0 | 0.0 | 0.33", "0.25 | 0.172 | 11.3", "0.45 | 0.427 | 13.6", "0.65 | 0.695 | 12.9", "0.9 | 0.986 | 10.3", "1.4 | 1.387 | 5.84", "2.2 | 1.692 | 2.41", "apart | 1.893 | –"]}, "notes_on_the_results": {"doubts": ["The parted crystal is nearly as low as the guests' form in the crystal, or lower. So that form is probably only metastable, and a crack with the guests on its faces, which wasn't searched, may lie lower."]}, "run_times": ["r²SCAN relaxation of the crystal, in VASP (1 atoms): 97 s on 16 vCPUs (AMD EPYC).", "a search of cuts and their faces on the learned potential PET-MAD (7 atoms): 77 s on 16 vCPUs (AMD EPYC).", "r²SCAN relaxation of a slab, in VASP (7 atoms): 46 s on 16 vCPUs (AMD EPYC).", "r²SCAN relaxation of a slab, from a shake, in VASP (7 atoms): 198 s on 16 vCPUs (AMD EPYC).", "a search of faces in a wider cell on the learned potential PET-MAD (28 atoms): 206 s on 16 vCPUs (AMD EPYC).", "r²SCAN relaxation of a slab, in VASP, 2 runs (28 atoms): 111 to 482 s each on 32 vCPUs (AMD EPYC, Intel Xeon).", "r²SCAN relaxation of a slab, from a shake, in VASP (28 atoms): 769 s on 32 vCPUs (AMD EPYC).", "a search of a guest's sites on the learned potential PET-MAD (28 atoms): 96 s on 16 vCPUs (AMD EPYC).", "r²SCAN single point of the closed cell, in VASP, 3 runs (28 atoms): 97 to 395 s each on 32 vCPUs (AMD EPYC, Intel Xeon).", "r²SCAN single point of a slab, in VASP, 4 runs (28 atoms): 180 to 617 s each on 32 vCPUs (AMD EPYC, Intel Xeon).", "r²SCAN single point of a partly opened cut, in VASP, 12 runs (28 atoms): 197 to 446 s each on 32 vCPUs (AMD EPYC, Intel Xeon).", "PBEsol relaxation of the crystal, in VASP (1 atoms): 20 s on 16 vCPUs (AMD EPYC).", "PBEsol single point of the closed cell, in VASP, 2 runs (28 atoms): 165 to 178 s each on 32 vCPUs (AMD EPYC).", "PBEsol single point of a slab, in VASP, 4 runs (28 atoms): 73 to 233 s each on 32 vCPUs (AMD EPYC, Intel Xeon).", "PBEsol single point of a partly opened cut, in VASP, 2 runs (28 atoms): 100 to 254 s each on 32 vCPUs (AMD EPYC).", "RPBE relaxation of the crystal, in VASP (1 atoms): 23 s on 16 vCPUs (AMD EPYC).", "RPBE single point of the closed cell, in VASP, 2 runs (28 atoms): 101 to 154 s each on 32 vCPUs (AMD EPYC, Intel Xeon).", "RPBE single point of a slab, in VASP, 4 runs (28 atoms): 60 to 241 s each on 32 vCPUs (AMD EPYC).", "RPBE single point of a partly opened cut, in VASP, 2 runs (28 atoms): 137 to 179 s each on 32 vCPUs (AMD EPYC).", "r²SCAN+rVV10 single point of the closed cell, in VASP, 2 runs (28 atoms): 144 to 393 s each on 32 vCPUs (Intel Xeon).", "r²SCAN+rVV10 single point of a slab, in VASP, 4 runs (28 atoms): 183 to 648 s each on 32 vCPUs (AMD EPYC, Intel Xeon).", "r²SCAN+rVV10 single point of a partly opened cut, in VASP, 2 runs (28 atoms): 382 to 496 s each on 32 vCPUs (AMD EPYC).", "r²SCAN relaxation of the crystal with its guest, in VASP (28 atoms): 372 s on 32 vCPUs (AMD EPYC)."]}